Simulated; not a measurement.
{"property": "nucleation of a metal on a surface: a small cluster, flat against heaped", "metal": "Au", "atoms": 2, "substrate": "Ir(111)", "series": ["Au clusters on Ir(111), by the number of atoms", "Clusters of 2 atoms on Ir(111), by the metal", "Clusters of 2 Au atoms, by the substrate"], "slab": "The slab was cut from the bulk crystal, and its lowest 32 atoms are held. Its cell has 64 atoms.", "method": "Plane-wave PAW DFT, with a dipole correction, a 3×3 k-mesh and 0.15 eV of Gaussian smearing, from which the energies are extrapolated to none. r²SCAN+rVV10 (cutoff 570 eV) chose the structures. RPBE (420 eV) and PBEsol (420 eV) relaxed those again wherever they give a value, with no wider search. Each of these has its own lattice constant. In the DFT code each final energy had a search for lower electronic states with collinear spins, which doesn't try every magnetic order. There is no spin–orbit, zero-point or thermal term, and no vibrations were calculated. The free atom is in each method's lowest state, which needn't be the real atom's.", "search": "The learned potentials PET-MAD-S v1.6.0 and PET-OMat-S v1.0.0 (with D3) relaxed 200 random, grown and altered starts, and any that split or came within 4.3 Å of its periodic image was dropped. r²SCAN+rVV10 at 450 eV on a 2×2 k-mesh shifted off Γ began to relax 9 of their low structures, and went on with 5, of which 2 had the full settings. A potential also chose some of the relaxations' steps, but every structure here ends on DFT's own forces (at most 0.06 eV/Å, or 0.08 in the other relaxed methods).", "definitions": "A cluster is heaped if an atom sits on top of others, or stands over 1.2 Å above one and clearly further from the slab, so an upright one counts. Any other is called flat, and can be tilted, puckered or even three-dimensional. Either may be a saddle. One under which a bond of the slab has parted counts apart, as reacted. Reactions, alloying and defects weren't searched for. But for their difference, the energies are of the lower of flat and heaped, and a positive binding is a gain.", "known_errors": "This method missed our own marks against measurements. In r²SCAN+rVV10, dimers' binding on metals had a median error of 47% (0.09 eV; always guessing the measured median gives 34%), too strong in 6 of 14, with the right sign in 10 of 11 changes over 0.1 eV. Lone atoms' binding, nearly all on metals, had a median error of 26% (0.53 eV; always guessing the measured median gives 15%), too strong in 21 of 26, with the right sign in 48 of 62 changes over 0.1 eV. Whether the flat cluster of six is the lower gave the observed wetting in 50 of 59 pairs, and wrongly said 'wets' in 9 and 'does not wet' in 0, while guessing that metals alone are wetted gets 50. No nitride, silica or passivated face was among these. A search of twice the effort from another seed, on 25 random pairs of this sort, ended over 0.1 eV lower for 8 of 129 structures and as much higher for 1 (by at most 1.2 eV, or 11% of that one's binding against free atoms). It found 6 forms that the first hadn't, and missed 3. With a denser mesh (and a metal one layer thicker) or a wider sheet, the binding per atom of 12 clusters of four against free atoms moved by at most 0.09 eV (2%). Heaped less flat moved by at most 0.11 eV (10% of its mean size), but for one case whose new search missed the lowest heap, by 2.0 eV.", "energies_eV": {"heaped less flat, for the whole cluster (positive if flat is lower)": {"r²SCAN+rVV10": 1.57, "RPBE": 0.9, "PBEsol": 1.48}, "binding per atom, against lone adatoms": {"r²SCAN+rVV10": 0.08, "RPBE": 0.02, "PBEsol": 0.09}, "binding of the last atom, against a lone adatom": {"r²SCAN+rVV10": 0.16, "RPBE": 0.05, "PBEsol": 0.18}, "energy per atom over the bulk metal": {"r²SCAN+rVV10": 0.29, "RPBE": 0.02, "PBEsol": 0.28}, "binding per atom, against free atoms": {"r²SCAN+rVV10": 3.53, "RPBE": 2.44, "PBEsol": 3.45}}, "agreement_on_the_sign": {"heaped less flat, for the whole cluster (positive if flat is lower)": "all 3 methods agree", "binding per atom, against lone adatoms": "too close to tell, as a value is within 0.04 eV of zero"}, "structures_in_r²SCAN+rVV10": {"surface_cell_ang": [[10.84, 0.0], [5.42, 9.39]], "flat": {"shape": "a line", "raised_atoms": 0, "distances_between_neighbours_ang": [2.78], "each_atom's_nearest_in_the_slab_ang": ["Ir 2.69, Ir 2.71, Ir 2.73", "Ir 2.68, Ir 2.70, Ir 2.74"], "heights_over_the_clean_slab's_highest_atom_but_H_ang": [2.19, 2.19], "largest_move_of_a_slab_atom_but_H_ang": 0.05, "bader_charge_e": -0.15, "atoms'_Hirshfeld_moments_muB": [0.0, 0.0], "moment_of_the_cell_muB": 0.0, "work_function_eV": 4.98, "binding_within_the_cluster_lifted_off_and_frozen_eV": 2.09, "binding_of_that_frozen_cluster_to_the_slab_eV": 4.97, "distance_to_its_periodic_image_ang": 8.1, "atoms_from_its_middle_ang": ["Au -0.70 -1.20 0.00", "Au 0.70 1.20 0.00"], "nearest_slab_atoms_ang": ["Ir 2.04 0.40 -2.18", "Ir 0.67 -1.98 -2.18", "Ir 0.64 2.80 -2.18", "Ir -2.11 -1.97 -2.18", "Ir -0.75 0.43 -2.19"]}, "heaped": {"shape": "a line", "raised_atoms": 1, "distances_between_neighbours_ang": [2.49], "each_atom's_nearest_in_the_slab_ang": ["Ir 4.87", "Ir 2.68, Ir 2.69, Ir 2.69"], "heights_over_the_clean_slab's_highest_atom_but_H_ang": [4.67, 2.18], "largest_move_of_a_slab_atom_but_H_ang": 0.03, "bader_charge_e": -0.19, "atoms'_Hirshfeld_moments_muB": [0.0, 0.0], "moment_of_the_cell_muB": 0.0, "work_function_eV": 5.65, "binding_within_the_cluster_lifted_off_and_frozen_eV": 2.47, "binding_of_that_frozen_cluster_to_the_slab_eV": 3.02, "distance_to_its_periodic_image_ang": 10.8, "atoms_from_its_middle_ang": ["Au 0.07 -0.04 1.24", "Au -0.07 0.04 -1.24"], "nearest_slab_atoms_ang": ["Ir 1.30 -0.75 -3.41", "Ir -0.08 1.63 -3.41", "Ir -1.45 -0.75 -3.41"]}}, "lone_adatom": {"binding_against_the_free_atom_eV": {"r²SCAN+rVV10": 3.45, "RPBE": 2.42, "PBEsol": 3.36}, "in_r²SCAN+rVV10": {"each_atom's_nearest_in_the_slab_ang": ["Ir 2.68, Ir 2.68, Ir 2.68"], "heights_over_the_clean_slab's_highest_atom_but_H_ang": [2.16], "largest_move_of_a_slab_atom_but_H_ang": 0.04, "bader_charge_e": -0.07, "atoms'_Hirshfeld_moments_muB": [0.0], "moment_of_the_cell_muB": 0.0, "work_function_eV": 5.13}}, "free_atom's_unpaired_electrons": {"r²SCAN+rVV10": 1.0, "RPBE": 1.0, "PBEsol": 1.0}, "bulk_metal_cohesive_energy_eV": {"r²SCAN+rVV10": 3.82, "RPBE": 2.46, "PBEsol": 3.73}, "clean_slab_in_r²SCAN+rVV10": {"work_function_eV": 5.57}, "run_times": ["search for a cluster's structures on the learned potential PET-MAD-S v1.6.0, 2 runs (65 to 66 atoms): 117 to 244 s each on 8 vCPUs (AMD EPYC).", "search for a cluster's structures on the learned potential PET-OMat-S v1.0.0, 2 runs (65 to 66 atoms): 58 to 106 s each on 8 vCPUs (AMD EPYC).", "r²SCAN+rVV10 points of a first look at a cluster (first steps chosen on PET-MAD-S v1.6.0, corrected to them), in the DFT code, 5 runs (65 to 66 atoms): 97 to 189 s each on 8 vCPUs (AMD EPYC 9755, Intel Xeon).", "r²SCAN+rVV10 points of a first look at a cluster (first steps chosen on PET-OMat-S v1.0.0, corrected to them), in the DFT code, 6 runs (66 atoms): 112 to 164 s each on 8 vCPUs (AMD EPYC 9755).", "r²SCAN+rVV10 points that relax a cluster (first steps chosen on PET-OMat-S v1.0.0, corrected to them), in the DFT code (66 atoms): 410 s on 8 vCPUs (AMD EPYC 9755).", "r²SCAN+rVV10 points that relax a cluster, with the search for lower states (first steps chosen on PET-OMat-S v1.0.0, corrected to them), in the DFT code, 2 runs (66 atoms): 1,063 to 1,218 s each on 16 vCPUs (AMD EPYC, Intel Xeon 6975P-C).", "RPBE points that relax a cluster, with the search for lower states (first steps chosen on PET-OMat-S v1.0.0, corrected to them), in the DFT code, 2 runs (66 atoms): 313 to 746 s each on 16 vCPUs (Intel Xeon).", "PBEsol points that relax a cluster, with the search for lower states (first steps chosen on PET-OMat-S v1.0.0, corrected to them), in the DFT code, 2 runs (66 atoms): 293 to 354 s each on 16 vCPUs (AMD EPYC, Intel Xeon 6975P-C).", "r²SCAN+rVV10 single points of a cluster lifted off its slab, with the search for lower states, in the DFT code, 2 runs (2 atoms): 54 to 61 s each on 8 vCPUs (AMD EPYC 9755).", "r²SCAN+rVV10 relaxation of a bulk metal in the DFT code, 2 runs (1 atoms): 11 to 12 s each on 8 vCPUs (AMD EPYC).", "r²SCAN+rVV10 relaxation of a clean slab (64 atoms): 576 s on 16 vCPUs (AMD EPYC).", "test of whether clusters break a slab's bonds, on the learned potential PET-MAD-S v1.6.0 (68 atoms): 53 s on 4 vCPUs (Intel Xeon).", "test of whether clusters break a slab's bonds, on the learned potential PET-OMat-S v1.0.0 (68 atoms): 31 s on 4 vCPUs (Intel Xeon).", "r²SCAN+rVV10 points that relax a cluster, with the search for lower states (first steps chosen on PET-MAD-S v1.6.0, corrected to them), in the DFT code (65 atoms): 921 s on 16 vCPUs (Intel Xeon).", "RPBE relaxation of a bulk metal in the DFT code, 2 runs (1 atoms): 7 to 9 s each on 8 vCPUs (AMD EPYC).", "RPBE relaxation of a clean slab, 2 runs (64 atoms): 17 to 222 s each on 16 vCPUs (AMD EPYC).", "RPBE points that relax a cluster, with the search for lower states (first steps chosen on PET-MAD-S v1.6.0, corrected to them), in the DFT code (65 atoms): 321 s on 16 vCPUs (Intel Xeon).", "PBEsol relaxation of a bulk metal in the DFT code, 2 runs (1 atoms): 7 to 8 s each on 8 vCPUs (AMD EPYC).", "PBEsol relaxation of a clean slab, 2 runs (64 atoms): 17 to 204 s each on 16 vCPUs (AMD EPYC).", "PBEsol points that relax a cluster, with the search for lower states (first steps chosen on PET-MAD-S v1.6.0, corrected to them), in the DFT code (65 atoms): 369 s on 16 vCPUs (Intel Xeon).", "r²SCAN+rVV10 single point of a clean slab, with the search for lower states, in the DFT code (64 atoms): 574 s on 16 vCPUs (AMD EPYC).", "r²SCAN+rVV10 states of a free atom in the DFT code (1 atoms): 41 s on 8 vCPUs (AMD EPYC).", "RPBE single point of a clean slab, with the search for lower states, in the DFT code (64 atoms): 209 s on 16 vCPUs (AMD EPYC).", "RPBE states of a free atom in the DFT code (1 atoms): 9 s on 8 vCPUs (AMD EPYC).", "PBEsol single point of a clean slab, with the search for lower states, in the DFT code (64 atoms): 223 s on 16 vCPUs (AMD EPYC).", "PBEsol states of a free atom in the DFT code (1 atoms): 10 s on 8 vCPUs (AMD EPYC)."]}